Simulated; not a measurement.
{"formula": "AcAsO3", "space_group": "P2_1/m", "property": "band gap", "method": {"name": "HSE06, without phonons or spin–orbit coupling, but for the values that name the coupling", "program": "dft", "known_error": "In our tests on crystals other than halides to which it gave 4 to 6 eV, HSE06 missed 14 measured band gaps by 0.4 eV on average, nearly always too narrow, and 28 edges of absorption by as much, either way."}, "notes": ["HSE06's band edges were sought on its k-mesh, at points where the ground state's bands lie at or near their edges, and where its own levels pointed to a narrower gap. So a place that symmetry doesn't fix is usually taken from those bands, and is only rough.", "The change that spin–orbit coupling makes to the gap is from HSE06 made self-consistent with it.", "Coordinates of k are in the reciprocal axes of the conventional cell."], "structure": {"cell": {"a": 4.56, "b": 5.417, "c": 6.462, "beta": 106.22}, "sites": [["Ac", "2e", 0.1617, 0.25, 0.2929], ["As", "2e", 0.425, 0.25, 0.8484], ["O", "2e", 0.8212, 0.25, 0.8759], ["O", "4f", 0.3111, 0.0061, 0.6608]], "relaxed_in": "r²SCAN", "starting_structure": "a guess, made by putting other elements into another crystal's structure, and relaxing or resizing it with learned potentials"}, "values": {"band_gap_eV": 4.24, "gap_type": "direct", "valence_top_at": "near k = (0.5, 0.21, −0.5)", "conduction_bottom_at": "near k = (0.5, 0.21, −0.5)", "least_direct_gap_eV": 4.24, "band_gap_with_spin_orbit_eV": 4.23, "least_direct_gap_with_spin_orbit_eV": 4.23}, "ground_state": {"method": "r²SCAN", "program": "dft", "energy_above_hull_meV_per_atom": 0, "band_gap_eV": 3.49, "band_gap_with_spin_orbit_eV": 3.49, "magnetic_order": "none"}, "run_times": {"this_property": ["HSE06 single point with band energies, 2 runs (10 atoms): 13 s (24 k-points, bands at 1 k-point) and 21 s (36 k-points, bands at 6 k-points) on 16 vCPUs (Intel Xeon).", "HSE06+SOC single point with band energies (10 atoms, 24 k-points, bands at 1 k-point): 2.4 min on 32 vCPUs (Intel Xeon).", "Together these used 85 vCPU-minutes."]}}